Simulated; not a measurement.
{"formula": "YSb5O12", "space_group": "R-3m", "property": "orbital make-up of the electronic states", "method": {"name": "r²SCAN, with Löwdin's projections of the states", "program": "our DFT code", "known_error": "In our tests on 61 crystals, our DFT code and VASP agreed within 0.05 eV on a centre and 1 point on a share nine times in ten, but another choice of orbitals often changes a share by 10 to 60% of itself, and typically moves a centre by 0.1 eV, or by 0.3 for an early metal's d and 0.7 for a metal's p."}, "notes": ["Our DFT code projects the states on free atoms' orbitals, made orthogonal by Löwdin's method, and our own script averages over energy, so counts and shares are approximate.", "A shell's centre is the mean energy of the middle 80% of its filled states, over all its element's atoms, and its marks are the means around their 10% and 90% points. Its count includes its share of the bonds, so a formally empty shell has one too.", "What a shell has below the lowest energy that is counted, as in the 2s bands of N, O and F, is left out, so its count can be short.", "Energies are from the valence-band top, and states are counted down to −12 eV, or −17 for Sb 5s. A shell may have gaps between its marks, so its centre is a mean and needn't be a level. Weight in a distant band can pull a mark far out, and the centre too.", "The shares of the highest filled and the lowest empty state are means over any states that are degenerate with them. Those within 0.3 eV can differ, since a flatter band nearby can outweigh that state.", "The rest of the states lies in shells that aren't named, such as most elements' outer s, or in no orbital, as between the atoms. Most metals' empty p shells aren't projected on, so their neighbours' counts and shares take in part of that weight.", "The d shell of Y is wide enough to take in part of the neighbours' states, so its weight in the filled states can be too high.", "These states are calculated without spin–orbit coupling, which would split Sb 5p.", "The remaining notes are on the crystal's structure and ground state.", "The gap in r²SCAN is typically 20 to 30% too narrow, by our tests."], "values": {"filled_shells": {"Y 4d": {"electrons_per_atom": 1.0, "centre_eV": -2.55, "lower_mark_eV": -4.9, "upper_mark_eV": -1.2}, "Sb 5s": {"electrons_per_atom": 1.0, "centre_eV": -6.41, "lower_mark_eV": -9.2, "upper_mark_eV": -0.4}, "Sb 5p": {"electrons_per_atom": 1.2, "centre_eV": -3.88, "lower_mark_eV": -6.7, "upper_mark_eV": -0.8}, "O 2p": {"electrons_per_atom": 5.0, "centre_eV": -2.45, "lower_mark_eV": -6.2, "upper_mark_eV": -0.7}}, "shares_within_0.3_eV_of_the_valence_band_top_percent": {"O 2p": 63, "Sb 5s": 19, "Sb 5p": 15, "the rest": 2}, "shares_within_0.3_eV_of_the_conduction_band_bottom_percent": {"Sb 5s": 31, "Sb 5p": 26, "O 2p": 25, "Y 4d": 1, "the rest": 17}, "shares_of_the_highest_filled_state_percent": {"O 2p": 64, "Sb 5s": 20, "Sb 5p": 14, "the rest": 2}, "shares_of_the_lowest_empty_state_percent": {"Sb 5p": 33, "Sb 5s": 27, "O 2p": 20, "the rest": 20}}, "structure": {"cell": {"a": 7.274, "c": 15.963}, "sites": [["Y", "3a", 0, 0, 0], ["Sb", "6c", 0, 0, 0.3539], ["Sb", "9d", 0.5, 0, 0.5], ["O", "18h", 0.1236, 0.8764, 0.1305], ["O", "18h", 0.1323, 0.8677, 0.7131]], "relaxed_in": "r²SCAN", "starting_structure": "a guess, made by putting other elements into another crystal's structure, and relaxing or resizing it with learned potentials"}, "ground_state": {"method": "r²SCAN", "program": "our DFT code", "energy_above_hull_meV_per_atom": 39, "magnetic_order": "none"}, "run_times": {"this_property": ["Our DFT code, r²SCAN single point with density of states (18 atoms, 5×5×5 k-mesh, 10×10×10 k-mesh for the density of states): 22 s on 16 vCPUs (AMD EPYC)."]}}